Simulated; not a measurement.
{"subject": "a clean grain boundary", "material": "RhAl (CsCl type)", "boundary": "Σ51 (551)[1-10] symmetric tilt boundary", "method": "Plane-wave PAW DFT in our DFT code, at 0 K, without vibrations or spin–orbit coupling. The cell is a periodic bicrystal of 112 atoms, with two equivalent boundaries about 12 Å apart. r²SCAN relaxed its atoms (to 0.01 eV/Å, from a shaken start in place of the program's test for saddles) and its third vector, with the other two held at r²SCAN's bulk lattice. The boundary's energy is the bicrystal's excess over the perfect crystal, on the same k-points in the plane. The work of separation is the energy to part one boundary into two faces in the same repeat, so it has no plastic work and no larger reconstruction. The faces are as the cut leaves them, and may keep part of the boundary. r²SCAN relaxed the faces on a coarser mesh, and their energy is on the bicrystal's. The values in PBEsol and RPBE are single points on r²SCAN's structures, scaled evenly to each method's own bulk volume. The bicrystal's mesh has 56 k-points, a Gaussian smearing of 0.15 eV is extrapolated to none, and the smooth cutoff's middle is 450 eV in r²SCAN, 450 eV in PBEsol and 450 eV in RPBE. The search for lower electronic states was on for these energies.", "search": "Potentials only proposed the structures. 2,570 trials, many with annealing, varied the grains' slide and the boundary's number of atoms, in repeats of up to 2 coincidence cells, at the crystal's own composition. Most ran on the learned potential NEP89, and the learned potential PET-MAD ranked the best. The first two searches, which were independent, did not end on the same energy. r²SCAN relaxed 6 candidates, and this is the lowest that ended soundly, or the simplest within 0.003 J/m² plus 0.7% of it. The cut is the weakest that the potential found among 115 flat and wavy ones, with the two weakest compared in r²SCAN.", "lab_check": "Our energies of conducting compounds' boundaries have no lab check, as we found no usable measurement.", "our_tests": "These are of samples from all our crystals. Of 62 boundaries searched again, about three times as long and from other seeds, 4 fell by 3 to 5% in energy and no other by over 1%. In 30, grains 1.7 times as thick changed the energy by 1.3% on average (at most 6.5%), and the excess volume by 0.03 Å (10% of its mean). Relaxing 13 again, with no symmetry and the program's own tolerances and test for saddles, left 12 within 0.5%, while one grain of the other transformed. On six, VASP's r²SCAN was within 3% of our DFT code's in the work of separation, and in the energy within 4%, or 0.003 J/m² for a twin of 0.02.", "doubts": ["Its work of separation is an upper bound, as a larger repeat or a further search may find a weaker cut."], "geometry": {"relation": "The upper grain is the lower one turned by 180° about the boundary's normal.", "disorientation_deg": 16.1, "lower_grain's_directions": {"x": "[1-10]", "y": "[1 1 -10]"}, "r²SCAN_lattice_constants_A": [2.979, 2.979, 2.979], "in_series": ["symmetric tilt about [1-10], at 163.9° (the tilt angle, which is 0° on (001))"]}, "boundary_energy_J_m2": {"r²SCAN": 1.497, "PBEsol": 1.47, "RPBE": 1.276}, "work_of_separation_J_m2": {"r²SCAN": 2.89, "PBEsol": 3.05, "RPBE": 2.33}, "agreement": "The methods agree on the sign of the boundary's energy, and span 15% of r²SCAN's value. The methods agree on the sign of the work of separation, and span 25% of r²SCAN's value.", "r²SCAN_form": {"about": "A bond joins unlike atoms within 3.22 Å, so any between like atoms go uncounted. An atom is disturbed if its nearest shells, of twelve or more atoms, lie, as a root mean square, over a tenth of the shortest bond from their places in either grain. A hole's radius is the distance from its middle to the nearest nucleus. Counts are for one boundary.", "excess_volume_A3_per_A2": 0.38, "repeat_in_coincidence_cells": 1, "repeat's_area_A2": 63.4, "the_boundary's_plane_is": "no mirror or glide plane", "disturbed_atoms_per_nm2": 28.4, "net_bonds_missing_per_nm2": 14.2, "bonds_cut_in_separation_per_nm2": 28.4, "shortest_distances_A": {"bicrystal": {"Al–Al": 2.5, "Al–Rh": 2.36, "Rh–Rh": 2.76}, "bulk": {"Al–Al": 2.98, "Al–Rh": 2.58, "Rh–Rh": 2.98}}, "roomiest_hole's_radius_A": {"bicrystal": 2.2, "bulk": 1.67}}, "r²SCAN_sites": {"about": "The 12 most disturbed of the boundary's unlike sites, and then the bulk's.", "columns": ["element", "height_over_the_boundary_A", "in_each_repeat", "bonds", "shortest_bond_A", "mean_bond_A", "voronoi_volume_A3", "bader_charge_e"], "rows": [["Al", -0.98, 1, 5, 2.4, 2.55, 14.8, 1.75], ["Rh", -1.03, 1, 7, 2.48, 2.63, 14.9, -2.06], ["Al", 1.41, 1, 7, 2.5, 2.63, 13.8, 1.91], ["Rh", 1.68, 1, 6, 2.45, 2.51, 14.5, -2.06], ["Rh", 0.29, 1, 6, 2.36, 2.44, 13.0, -2.36], ["Rh", 0.9, 1, 7, 2.57, 2.63, 15.6, -2.14], ["Al", -1.1, 1, 7, 2.45, 2.62, 15.3, 1.93], ["Al", 1.89, 1, 7, 2.36, 2.54, 13.8, 2.05], ["Rh", -2.77, 1, 7, 2.4, 2.52, 13.4, -2.73], ["Al", 0.38, 1, 7, 2.56, 2.76, 16.4, 1.73], ["Al", 0.29, 1, 8, 2.48, 2.54, 12.8, 2.15], ["Al", -2.05, 1, 7, 2.53, 2.67, 15.9, 1.89], ["Rh", "bulk", null, 8, 2.58, 2.58, 13.2, -2.15], ["Al", "bulk", null, 8, 2.58, 2.58, 13.2, 2.15]]}, "r²SCAN_other_forms": [{"repeat_in_coincidence_cells": 2, "boundary_energy_J_m2": 1.501, "excess_volume_A3_per_A2": 0.37}, {"repeat_in_coincidence_cells": 1, "boundary_energy_J_m2": 1.525, "excess_volume_A3_per_A2": 0.37}], "r²SCAN_structure": {"about": "The relaxed bicrystal, in Cartesian Å. One boundary lies at z = 12.06, and the other at about 0.", "cell": [[4.212, 0.0, 0.0], [2.106, 15.041, 0.0], [0.0, 0.0, 24.125]], "atoms": ["Al 1.07 3.73 0.26", "Rh 3.17 5.21 0.28", "Rh 3.19 2.16 0.28", "Al 1.05 6.80 0.29", "Rh 3.15 8.18 0.29", "Al 1.13 0.63 0.38", "Rh 5.50 14.06 0.90", "Al 3.41 12.62 1.41", "Rh 5.49 11.26 1.68", "Al 3.33 9.90 1.89", "Rh 5.33 8.38 2.19", "Al 3.22 6.88 2.32", "Rh 1.11 5.36 2.36", "Al 3.23 3.86 2.41", "Rh 1.13 2.40 2.53", "Al 3.27 0.91 2.65", "Rh 3.29 14.54 3.05", "Al 5.41 13.08 3.33", "Rh 3.29 11.61 3.75", "Al 5.38 10.15 3.94", "Rh 3.25 8.66 4.19", "Al 1.13 7.16 4.31", "Rh 3.24 5.64 4.45", "Al 1.14 4.15 4.55", "Rh 3.26 2.69 4.69", "Al 1.16 1.23 4.91", "Rh 5.38 14.83 5.15", "Al 3.27 13.40 5.45", "Rh 5.37 11.92 5.77", "Al 3.26 10.46 6.01", "Rh 5.35 8.96 6.20", "Al 3.25 7.44 6.37", "Rh 1.15 5.93 6.51", "Al 3.27 4.45 6.67", "Rh 1.17 2.98 6.82", "Al 3.28 1.51 7.04", "Rh 1.16 0.07 7.25", "Al 5.36 13.66 7.56", "Rh 3.25 12.25 7.89", "Al 5.34 10.80 8.08", "Rh 3.23 9.29 8.22", "Al 1.13 7.73 8.41", "Rh 3.25 6.21 8.55", "Al 1.19 4.70 8.80", "Rh 3.32 3.25 8.90", "Al 1.22 1.78 9.17", "Rh 3.28 0.34 9.29", "Al 3.24 14.12 10.01", "Rh 5.32 12.60 10.06", "Al 3.21 11.14 10.20", "Rh 5.31 9.61 10.27", "Al 3.22 8.07 10.32", "Rh 1.13 6.49 10.53", "Al 3.39 4.86 10.96", "Rh 1.35 3.42 11.04", "Al 3.47 1.93 11.08", "Al 5.25 11.32 12.32", "Rh 3.15 9.83 12.34", "Rh 3.13 12.88 12.35", "Al 5.27 8.24 12.35", "Rh 3.17 6.86 12.35", "Al 5.19 14.41 12.44", "Rh 0.82 0.98 12.96", "Al 2.91 2.42 13.47", "Rh 0.83 3.78 13.75", "Al 2.98 5.14 13.96", "Rh 0.98 6.66 14.25", "Al 3.09 8.16 14.38", "Rh 5.21 9.68 14.42", "Al 3.09 11.18 14.47", "Rh 5.18 12.64 14.59", "Al 3.05 14.14 14.71", "Rh 3.02 0.50 15.12", "Al 0.91 1.96 15.39", "Rh 3.03 3.43 15.81", "Al 0.94 4.89 16.00", "Rh 3.07 6.39 16.25", "Al 5.18 7.88 16.37", "Rh 3.08 9.40 16.51", "Al 5.18 10.89 16.62", "Rh 3.06 12.35 16.75", "Al 5.16 13.81 16.98", "Rh 0.94 0.21 17.21", "Al 3.05 1.64 17.52", "Rh 0.95 3.12 17.83", "Al 3.06 4.58 18.07", "Rh 0.97 6.09 18.27", "Al 3.07 7.60 18.43", "Rh 5.17 9.11 18.57", "Al 3.05 10.59 18.73", "Rh 5.15 12.06 18.88", "Al 3.04 13.53 19.10", "Rh 5.16 14.97 19.32", "Al 0.96 1.38 19.62", "Rh 3.07 2.79 19.96", "Al 0.97 4.24 20.14", "Rh 3.09 5.75 20.28", "Al 5.18 7.32 20.47", "Rh 3.07 8.83 20.61", "Al 5.13 10.34 20.87", "Rh 3.00 11.79 20.96", "Al 5.10 13.26 21.23", "Rh 3.04 14.71 21.35", "Al 3.07 0.92 22.07", "Rh 1.00 2.44 22.12", "Al 3.11 3.90 22.26", "Rh 1.01 5.43 22.34", "Al 3.09 6.97 22.39", "Rh 5.19 8.55 22.59", "Al 2.93 10.18 23.03", "Rh 4.97 11.63 23.10", "Al 2.85 13.12 23.15"]}, "run_times": ["search for the boundary's low forms, on the learned potential NEP89 (in LAMMPS) and the learned potential PET-MAD, 4 runs: 762 to 1,672 s each on 16 vCPUs (AMD EPYC).", "r²SCAN relaxation of the bulk, in our DFT code (2 atoms): 17 s on 16 vCPUs (AMD EPYC).", "r²SCAN relaxation of one form of the boundary, with single points of it and of the perfect crystal, in our DFT code, 2 runs (228 to 232 atoms): 736 to 840 s each on 32 vCPUs (AMD EPYC).", "r²SCAN relaxation of one form of the boundary, with single points of it and of the perfect crystal, in our DFT code, 4 runs (112 to 120 atoms): 282 to 609 s each on 16 vCPUs (AMD EPYC).", "r²SCAN single points of the bicrystal and the perfect crystal, in our DFT code, 3 runs (112 to 232 atoms): 641 to 2,221 s each on 32 vCPUs (AMD EPYC).", "search for the weakest cut, on the learned potential PET-MAD (112 atoms): 101 s on 16 vCPUs (AMD EPYC).", "r²SCAN relaxation and single point of the cleaved cell, in our DFT code, 2 runs (112 atoms): 1,337 to 1,523 s each on 32 vCPUs (AMD EPYC).", "PBEsol relaxation of the bulk, in our DFT code (2 atoms): 13 s on 16 vCPUs (AMD EPYC).", "PBEsol single points of the bicrystal and the perfect crystal, in our DFT code (112 atoms): 946 s on 16 vCPUs (AMD EPYC).", "PBEsol single point of the cleaved cell, in our DFT code (112 atoms): 562 s on 32 vCPUs (AMD EPYC).", "RPBE relaxation of the bulk, in our DFT code (2 atoms): 14 s on 16 vCPUs (AMD EPYC).", "RPBE single points of the bicrystal and the perfect crystal, in our DFT code (112 atoms): 593 s on 16 vCPUs (AMD EPYC).", "RPBE single point of the cleaved cell, in our DFT code (112 atoms): 297 s on 32 vCPUs (AMD EPYC)."]}